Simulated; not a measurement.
{"material": "Pm-3m RbAu(110) on Pnnm RuSb₂(110)", "family": "junctions of semiconductors and insulators", "design": {"substrate": "RuSb2", "film": "RbAu", "fit": 1}, "method": "One abrupt interface between two stoichiometric slabs in vacuum, at 0 K, with the film strained to the substrate. Indices are on the axes of each space group's standard setting. Each crystal was relaxed beforehand in r²SCAN+rVV10 in VASP. The learned potential PET-MAD ranked its faces and endings, and with D3 chose the arrangement, and but for magnetic metals and some other magnets set the film's thinning and inner displacements and each slab's far face, which DFT holds as they are. r²SCAN+rVV10 in our DFT code (PAW, 480 eV, dipole correction) relaxed up to 6 Å on each side of the interface, and the same atoms of each slab alone, for up to three pairs of endings. The values are those of the pair with the highest work of separation less the cost of its two cuts, which is the potential's less what the bare slabs gain in DFT. Band edges are those of the unstrained bulk crystals in HSE06, plus any spin–orbit shift from r²SCAN in VASP, lined up by the atoms' potentials in each slab's middle, and followed to the interface along any field there.", "check_against_measurements": {"summary": "The valence offsets were compared with published measurements on 103 pairs, whatever face was measured, and the conduction offsets on 40, many of them derived from measured gaps. They were 0.91 and 0.93 eV off (root mean square). Half of the valence offsets were within 0.38 eV, but 19 missed by over 1 eV, and the worst by 3.9 eV. Sorted afterwards, those with a face that is said to be made neutral by a partly filled plane, or with a warning of a field, did no better than predicting no change, and those with a gap of over 6 eV were about 1.2 eV off. The work and the dipole are unchecked. About a fifth of the library was added after this comparison: most of its magnets, ordered alloys and semimetals, every crystal of over 24 atoms, and those with Pr, Nd or a noble gas.", "properties": {"valence offset": {"bar": "missed, with a mean error in a change of 0.92 eV, against a bar of 0.35 and 1.76 for predicting no change", "least_change_taken_as_resolved": "0.95 eV"}, "conduction offset": {"bar": "missed, with a mean error in a change of 0.70 eV, against a bar of 0.35 and 1.42 for predicting no change", "least_change_taken_as_resolved": "0.95 eV"}}}, "warnings": ["Nothing tests how far the two crystals would react in time, or whether this interface could be grown. Other faces, endings or oxygen contents can give very different values."], "caution": "Some of these results are doubtful; see the notes after them.", "substrate": {"formula": "RuSb2", "space_group": "Pnnm", "lattice_lengths_A": [5.96, 6.696, 3.201], "face": "(110)", "cells_in_the_ending": 1, "outer_planes_before_relaxing": "Sb, Sb at 1.3 Å, Ru₂ at 2.0 Å, Sb at 2.8 Å", "on_the_relaxed_bare_face": "each element's outermost atom lies at a depth of 0.0 Å for Sb and 2.1 Å for Ru", "hse06_gap_eV": 0.52, "r2scan_rvv10_gap_without_spin_orbit_coupling_eV": 0.17, "spin_orbit_coupling_included": true, "bare_ionisation_energy_eV": 5.05, "bare_electron_affinity_eV": 4.53}, "film": {"formula": "RbAu", "space_group": "Pm-3m", "lattice_lengths_A": [4.047, 4.047, 4.047], "face": "(110)", "cells_in_the_ending": 1, "outer_planes_before_relaxing": "RbAu, RbAu at 2.9 Å", "on_the_relaxed_bare_face": "each element's outermost atom lies at a depth of 0.0 Å for Rb and 0.2 Å for Au", "note": "The lattice lengths are the unstrained crystal's, and the bare levels the strained film's.", "hse06_gap_eV": 0.18, "r2scan_rvv10_gap_without_spin_orbit_coupling_eV": 0.38, "spin_orbit_coupling_included": true, "bare_ionisation_energy_eV": 2.81, "bare_electron_affinity_eV": 2.63}, "fit": "4 cells of RbAu(110) on 3 of RuSb₂(110), with [1-1-2] along [1-11], in 86.1 Å² and 154 atoms; the film is strained by −3.1% and −4.1% in the plane and +1.9% along its normal", "values": {"valence_offset_eV": 0.14, "conduction_offset_eV": -0.2, "work_of_separation_J_per_m2": 0.82, "shortest_distance_across_A": 2.7, "interface_dipole_eV": -2.09, "alignment": "between types I and II, as the two valence edges are nearly level"}, "standard_errors": {}, "definitions": {"valence_offset_eV": "The film's valence edge less the substrate's.", "conduction_offset_eV": "The film's conduction edge less the substrate's.", "work_of_separation_J_per_m2": "The energy to part the interface into two relaxed slabs, with the film still strained.", "shortest_distance_across_A": "The shortest distance between an atom of the substrate and one of the film.", "interface_dipole_eV": "How far joining raises the film's levels against the substrate's, from where a common vacuum level puts them."}, "search": ["the learned potential PET-MAD, with D3's dispersion, relaxed 32 placings, and has a work of separation of 0.89 J/m² for this one", "RuSb₂ ends, before relaxing and in one cell of its face, in Sb, Sb at 1.3 Å, Ru₂ at 2.0 Å, Sb at 2.8 Å", "RbAu ends, before relaxing and in one cell of its face, in RbAu, RbAu at 2.9 Å"], "other_endings": [], "bonding": "shortest distance across 2.70 Å (Au–Sb, the film's atom first); contacts within 1.17 times their covalent radii and 0.7 Å of both atoms' shortest: Au–Sb 9.3 per nm² at 2.70–3.03 Å, Au–Ru 1.2 per nm² at 2.75 Å, Rb–Sb 4.6 per nm² at 3.25–4.13 Å, Rb–Ru 2.3 per nm² at 3.79–4.07 Å", "structure": {"cell_A": [[3.201, 8.964, 0.0], [-9.604, 0.0, 0.0], [0.0, 0.0, 57.6]], "symbols": "Sb Sb Ru Ru Sb Sb Sb Sb Ru Ru Sb Sb Sb Sb Ru Ru Sb Sb Sb Sb Ru Ru Sb Sb Sb Sb Ru Ru Sb Sb Sb Sb Ru Ru Sb Sb Sb Sb Ru Ru Sb Sb Sb Sb Ru Ru Sb Sb Sb Sb Ru Ru Sb Sb Sb Sb Ru Ru Sb Sb Sb Sb Ru Ru Sb Sb Sb Sb Ru Ru Sb Sb Sb Sb Ru Ru Sb Sb Sb Sb Ru Ru Sb Sb Sb Sb Ru Ru Sb Sb Rb Au Rb Au Rb Au Rb Au Rb Au Rb Au Rb Au Rb Au Rb Au Rb Au Rb Au Rb Au Rb Au Rb Au Rb Au Rb Au Rb Au Rb Au Rb Au Rb Au Rb Au Rb Au Rb Au Rb Au Rb Au Rb Au Rb Au Rb Au Rb Au Rb Au Rb Au Rb Au", "substrate_atoms": 90, "positions_from_the_learned_potential_A": [[-6.4, 3.89, 6.75], [-4.8, 8.89, 7.69], [-6.4, 6.93, 8.46], [-4.8, 2.45, 8.38], [-4.8, 4.99, 9.27], [-6.4, 1.89, 10.44], [-6.4, 8.0, 10.83], [-4.8, 4.89, 12.1], [-6.4, 2.92, 12.89], [-4.8, 7.4, 12.89], [-4.8, 0.95, 13.67], [-6.4, 6.85, 14.93], [-6.4, 3.99, 15.29], [-4.8, 0.93, 16.56], [-6.4, 7.92, 17.34], [-4.8, 3.44, 17.34], [-4.8, 5.96, 18.13], [-6.4, 2.89, 19.39], [-6.4, 0.03, 19.75], [-4.8, 5.93, 21.01], [-6.4, 3.96, 21.79], [-4.8, 8.44, 21.79], [-4.8, 1.99, 22.58], [-6.4, 7.89, 23.86], [-6.41, 5.02, 24.22], [-4.81, 1.92, 25.46], [-3.18, 8.87, 26.15], [-4.8, 4.46, 26.23], [-4.78, 6.99, 26.97], [-6.39, 3.75, 28.31], [-3.2, 3.89, 6.75], [-1.6, 8.89, 7.69], [-3.2, 6.93, 8.46], [-1.6, 2.45, 8.38], [-1.6, 4.99, 9.27], [-3.2, 1.89, 10.44], [-3.2, 8.0, 10.83], [-1.6, 4.89, 12.1], [-3.2, 2.92, 12.89], [-1.6, 7.4, 12.89], [-1.6, 0.95, 13.67], [-3.2, 6.85, 14.93], [-3.2, 3.99, 15.29], [-1.6, 0.93, 16.56], [-3.2, 7.92, 17.34], [-1.6, 3.44, 17.34], [-1.6, 5.96, 18.13], [-3.2, 2.89, 19.39], [-3.2, 0.03, 19.75], [-1.6, 5.93, 21.01], [-3.2, 3.96, 21.79], [-1.6, 8.44, 21.79], [-1.6, 1.99, 22.58], [-3.19, 7.83, 23.83], [-3.18, 4.99, 24.22], [-1.67, 1.9, 25.38], [-0.04, 8.87, 26.23], [-1.58, 4.4, 26.28], [-1.65, 6.94, 27.12], [-3.24, 3.69, 28.18], [0.0, 3.89, 6.75], [1.6, 8.89, 7.69], [0.0, 6.93, 8.46], [-8.0, 2.45, 8.38], [1.6, 4.99, 9.27], [0.0, 1.89, 10.44], [0.0, 8.0, 10.83], [1.6, 4.89, 12.1], [-0.0, 2.92, 12.89], [1.6, 7.4, 12.89], [-8.0, 0.95, 13.67], [0.0, 6.85, 14.93], [-0.0, 3.99, 15.29], [-8.0, 0.93, 16.56], [-0.0, 7.92, 17.34], [-8.0, 3.44, 17.34], [1.6, 5.96, 18.13], [-0.0, 2.89, 19.39], [-0.0, 0.03, 19.75], [1.6, 5.93, 21.01], [-0.0, 3.96, 21.79], [1.6, 8.44, 21.79], [-8.0, 1.99, 22.58], [-0.01, 7.84, 23.85], [0.01, 5.0, 24.23], [-7.91, 1.92, 25.41], [0.01, 0.05, 26.23], [-7.99, 4.45, 26.3], [1.63, 6.99, 26.87], [0.04, 2.88, 27.86], [-0.27, 1.3, 50.85], [-6.67, 6.91, 50.62], [-5.07, 8.03, 47.83], [-1.86, 0.18, 47.95], [-0.26, 1.31, 45.0], [-6.66, 6.91, 45.0], [-5.06, 8.03, 42.08], [-1.86, 0.19, 42.08], [-0.26, 1.31, 39.16], [-6.66, 6.91, 39.16], [-5.06, 8.03, 36.25], [-1.86, 0.19, 36.25], [-0.13, 1.26, 33.44], [-6.73, 6.85, 32.59], [-5.73, 8.79, 29.93], [-2.29, 1.03, 28.5], [-6.67, 3.55, 50.85], [-6.67, 0.19, 50.62], [-5.07, 1.3, 47.83], [-8.27, 2.42, 47.95], [-6.66, 3.55, 45.0], [-6.66, 0.19, 45.0], [-5.06, 1.31, 42.08], [-8.26, 2.43, 42.08], [-6.66, 3.55, 39.16], [-6.66, 0.19, 39.16], [-5.06, 1.31, 36.25], [-8.26, 2.43, 36.25], [-6.63, 3.6, 33.38], [-6.55, 0.26, 33.17], [-5.28, 0.77, 29.91], [-8.16, 3.12, 30.48], [-0.27, 8.03, 50.85], [-0.27, 4.67, 50.62], [1.34, 5.78, 47.83], [-1.86, 6.91, 47.95], [-0.26, 8.03, 45.0], [-0.26, 4.67, 45.0], [1.34, 5.79, 42.08], [-1.86, 6.91, 42.08], [-0.26, 8.03, 39.16], [-0.26, 4.67, 39.16], [1.34, 5.79, 36.25], [-1.86, 6.91, 36.25], [-0.24, 8.0, 33.45], [-0.16, 4.74, 33.39], [0.42, 6.23, 30.06], [-3.29, 6.25, 29.44], [-3.47, 5.79, 50.85], [-3.47, 2.43, 50.62], [-1.86, 3.54, 47.83], [-5.06, 4.67, 47.95], [-3.46, 5.79, 45.0], [-3.46, 2.43, 45.0], [-1.86, 3.55, 42.08], [-5.06, 4.67, 42.08], [-3.46, 5.79, 39.16], [-3.46, 2.43, 39.16], [-1.86, 3.55, 36.25], [-5.06, 4.67, 36.25], [-3.55, 5.84, 33.23], [-3.61, 2.26, 33.46], [-1.85, 3.33, 31.07], [-5.8, 5.36, 30.39]], "relaxed_positions_A": [[-6.4, 3.89, 6.75], [-4.8, 8.89, 7.69], [-6.4, 6.93, 8.46], [-4.8, 2.45, 8.38], [-4.8, 4.99, 9.27], [-6.4, 1.89, 10.44], [-6.4, 8.0, 10.83], [-4.8, 4.89, 12.1], [-6.4, 2.92, 12.89], [-4.8, 7.4, 12.89], [-4.8, 0.95, 13.67], [-6.4, 6.85, 14.93], [-6.4, 3.99, 15.29], [-4.8, 0.93, 16.56], [-6.4, 7.92, 17.34], [-4.8, 3.44, 17.34], [-4.8, 5.96, 18.13], [-6.4, 2.89, 19.39], [-6.4, 0.03, 19.75], [-4.8, 5.93, 21.01], [-6.4, 3.96, 21.79], [-4.8, 8.44, 21.79], [-4.8, 1.99, 22.58], [-6.4, 7.9, 23.85], [-6.41, 5.02, 24.22], [-4.81, 1.94, 25.5], [-3.16, 8.87, 26.14], [-4.81, 4.5, 26.26], [-4.79, 7.02, 26.98], [-6.4, 3.74, 28.31], [-3.2, 3.89, 6.75], [-1.6, 8.89, 7.69], [-3.2, 6.93, 8.46], [-1.6, 2.45, 8.38], [-1.6, 4.99, 9.27], [-3.2, 1.89, 10.44], [-3.2, 8.0, 10.83], [-1.6, 4.89, 12.1], [-3.2, 2.92, 12.89], [-1.6, 7.4, 12.89], [-1.6, 0.95, 13.67], [-3.2, 6.85, 14.93], [-3.2, 3.99, 15.29], [-1.6, 0.93, 16.56], [-3.2, 7.92, 17.34], [-1.6, 3.44, 17.34], [-1.6, 5.96, 18.13], [-3.2, 2.89, 19.39], [-3.2, 0.03, 19.75], [-1.6, 5.93, 21.01], [-3.2, 3.96, 21.79], [-1.6, 8.44, 21.79], [-1.6, 1.99, 22.58], [-3.19, 7.83, 23.82], [-3.18, 4.98, 24.22], [-1.68, 1.91, 25.38], [-0.04, 8.88, 26.16], [-1.61, 4.42, 26.29], [-1.62, 6.97, 27.11], [-3.22, 3.8, 28.23], [0.0, 3.89, 6.75], [1.6, 8.89, 7.69], [0.0, 6.93, 8.46], [-8.0, 2.45, 8.38], [1.6, 4.99, 9.27], [0.0, 1.89, 10.44], [0.0, 8.0, 10.83], [1.6, 4.89, 12.1], [0.0, 2.92, 12.89], [1.6, 7.4, 12.89], [-8.0, 0.95, 13.67], [0.0, 6.85, 14.93], [0.0, 3.99, 15.29], [-8.0, 0.93, 16.56], [0.0, 7.92, 17.34], [-8.0, 3.44, 17.34], [1.6, 5.96, 18.13], [0.0, 2.89, 19.39], [0.0, 0.03, 19.75], [1.6, 5.93, 21.01], [0.0, 3.96, 21.79], [1.6, 8.44, 21.79], [-8.0, 1.99, 22.58], [-0.01, 7.84, 23.82], [0.0, 4.99, 24.24], [-7.9, 1.92, 25.42], [-0.01, 0.06, 26.22], [-7.97, 4.47, 26.32], [1.62, 7.03, 26.94], [0.01, 2.83, 27.8], [-0.27, 1.34, 50.93], [-6.67, 6.95, 50.7], [-5.06, 8.06, 47.9], [-1.86, 0.22, 48.02], [-0.26, 1.34, 45.08], [-6.66, 6.95, 45.08], [-5.06, 8.07, 42.16], [-1.86, 0.22, 42.16], [-0.26, 1.34, 39.24], [-6.66, 6.95, 39.24], [-5.06, 8.07, 36.32], [-1.86, 0.22, 36.32], [-0.1, 1.27, 33.51], [-6.75, 6.85, 32.53], [-5.78, 8.81, 29.95], [-2.31, 1.05, 28.48], [-6.67, 3.58, 50.93], [-6.67, 0.23, 50.7], [-5.06, 1.34, 47.9], [-8.26, 2.46, 48.02], [-6.66, 3.59, 45.08], [-6.66, 0.22, 45.08], [-5.06, 1.34, 42.16], [-8.26, 2.47, 42.16], [-6.66, 3.59, 39.24], [-6.66, 0.22, 39.24], [-5.06, 1.34, 36.32], [-8.26, 2.47, 36.32], [-6.6, 3.64, 33.35], [-6.5, 0.29, 33.25], [-5.3, 0.78, 29.97], [-8.19, 3.0, 30.49], [-0.27, 8.07, 50.93], [-0.27, 4.71, 50.7], [1.34, 5.82, 47.9], [-1.86, 6.94, 48.02], [-0.26, 8.07, 45.08], [-0.26, 4.71, 45.08], [1.34, 5.83, 42.16], [-1.86, 6.95, 42.16], [-0.26, 8.07, 39.24], [-0.26, 4.71, 39.24], [1.34, 5.83, 36.32], [-1.86, 6.95, 36.32], [-0.21, 8.0, 33.53], [-0.15, 4.73, 33.46], [0.39, 6.12, 30.09], [-3.24, 6.38, 29.48], [-3.47, 5.82, 50.93], [-3.47, 2.47, 50.7], [-1.86, 3.58, 47.9], [-5.06, 4.7, 48.02], [-3.46, 5.83, 45.08], [-3.46, 2.47, 45.08], [-1.86, 3.59, 42.16], [-5.06, 4.71, 42.16], [-3.46, 5.83, 39.24], [-3.46, 2.47, 39.24], [-1.86, 3.59, 36.32], [-5.06, 4.71, 36.32], [-3.53, 5.89, 33.25], [-3.58, 2.28, 33.6], [-1.86, 3.26, 31.13], [-5.77, 5.45, 30.3]], "largest_force_eV_per_A": 0.042}, "notes_on_the_results": {"warnings": ["Alone, the slab of RuSb₂ has states deep in its gap, as a face that isn't fully reconstructed does. Its bare levels, the dipole and the work may therefore be far from a real surface's, and so may the line-up where the crystals hardly bond.", "The slab of RbAu carries a field, by which its levels are put 0.18 eV lower at the interface than in its middle. The values are less sure for that.", "The joined cell has rearranged, moving an atom of Sb in RuSb₂ by 1.2 Å and an atom of Au in RbAu by 2.2 Å, and another search could end elsewhere."]}, "run_times": ["structure search with the learned potential PET-MAD and D3 (154 atoms): 258 s on 16 vCPUs (AMD EPYC).", "r²SCAN+rVV10 potentials and edges of a bulk crystal in our DFT code, 2 runs (2 to 6 atoms): 3 to 5 s each on 16 vCPUs (AMD EPYC).", "HSE06 band edges of a bulk crystal in our DFT code, 2 runs (2 to 6 atoms): 4 to 38 s each on 16 vCPUs (AMD EPYC, Intel Xeon).", "r²SCAN+rVV10 relaxation of a slab in our DFT code, 3 runs (64 to 154 atoms): 37 to 415 s each on 16 vCPUs (AMD EPYC).", "r²SCAN+rVV10 single point of a slab in our DFT code (154 atoms): 286 s on 60 vCPUs (Intel Xeon).", "r²SCAN+rVV10 single point of a slab in our DFT code, 2 runs (64 to 90 atoms): 58 to 158 s each on 16 vCPUs (AMD EPYC)."]}